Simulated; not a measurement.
{"material": "P-31m BaSb₂O₆(11-20) on F-43m LiAlSi(100)", "family": "junctions of semiconductors and insulators", "design": {"substrate": "LiAlSi", "film": "BaSb2O6", "fit": 1}, "method": "One abrupt interface between two stoichiometric slabs in vacuum, at 0 K, with the film strained to the substrate. Indices are on the axes of each space group's standard setting. Each crystal was relaxed beforehand in r²SCAN+rVV10 in VASP. The learned potential PET-MAD ranked its faces and endings, and with D3 chose the arrangement, and but for magnetic metals and some other magnets set the film's thinning and inner displacements and each slab's far face, which DFT holds as they are. r²SCAN+rVV10 in our DFT code (PAW, 480 eV, dipole correction) relaxed up to 6 Å on each side of the interface, and the same atoms of each slab alone, for up to three pairs of endings. The values are those of the pair with the highest work of separation less the cost of its two cuts, which is the potential's less what the bare slabs gain in DFT. Band edges are those of the unstrained bulk crystals in HSE06, plus any spin–orbit shift from r²SCAN in VASP, lined up by the atoms' potentials in each slab's middle, and followed to the interface along any field there.", "check_against_measurements": {"summary": "The valence offsets were compared with published measurements on 103 pairs, whatever face was measured, and the conduction offsets on 40, many of them derived from measured gaps. They were 0.91 and 0.93 eV off (root mean square). Half of the valence offsets were within 0.38 eV, but 19 missed by over 1 eV, and the worst by 3.9 eV. Sorted afterwards, those with a face that is said to be made neutral by a partly filled plane, or with a warning of a field, did no better than predicting no change, and those with a gap of over 6 eV were about 1.2 eV off. The work and the dipole are unchecked. About a fifth of the library was added after this comparison: most of its magnets, ordered alloys and semimetals, every crystal of over 24 atoms, and those with Pr, Nd or a noble gas.", "properties": {"valence offset": {"bar": "missed, with a mean error in a change of 0.92 eV, against a bar of 0.35 and 1.76 for predicting no change", "least_change_taken_as_resolved": "0.95 eV"}, "conduction offset": {"bar": "missed, with a mean error in a change of 0.70 eV, against a bar of 0.35 and 1.42 for predicting no change", "least_change_taken_as_resolved": "0.95 eV"}}}, "known_limit": "Our DFT code often warns that a k-mesh, which is shifted off Γ, lacks the crystal's symmetry. For 107 bulk crystals with that warning, the HSE06 gaps were within 0.1 eV of VASP's. Its effect on the slabs is untested.", "warnings": ["Nothing tests how far the two crystals would react in time, or whether this interface could be grown. Other faces, endings or oxygen contents can give very different values."], "caution": "Some of these results are doubtful; see the notes after them.", "substrate": {"formula": "LiAlSi", "space_group": "F-43m", "lattice_lengths_A": [5.909, 5.909, 5.909], "face": "(100)", "cells_in_the_ending": 2, "outer_planes_before_relaxing": "Si, Li₂Al₂ at 1.5 Å, Si₂ at 3.0 Å", "on_the_relaxed_bare_face": "each element's outermost atom lies at a depth of 0.0 Å for Si, 0.0 Å for Li and 1.8 Å for Al", "hse06_gap_eV": 0.46, "r2scan_rvv10_gap_without_spin_orbit_coupling_eV": 0.27, "spin_orbit_coupling_included": false, "bare_ionisation_energy_eV": 4.06, "bare_electron_affinity_eV": 3.6}, "film": {"formula": "BaSb2O6", "space_group": "P-31m", "lattice_lengths_A": [5.313, 5.313, 5.758], "face": "(11-20)", "cells_in_the_ending": 1, "outer_planes_before_relaxing": "O₂, O at 0.4 Å, BaSb₂ at 1.0 Å, O at 1.6 Å", "on_the_relaxed_bare_face": "each element's outermost atom lies at a depth of 0.0 Å for O, 1.1 Å for Sb and 1.1 Å for Ba", "note": "The lattice lengths are the unstrained crystal's, and the bare levels the strained film's.", "hse06_gap_eV": 4.87, "r2scan_rvv10_gap_without_spin_orbit_coupling_eV": 3.77, "spin_orbit_coupling_included": true, "bare_ionisation_energy_eV": 8.58, "bare_electron_affinity_eV": 3.72}, "fit": "2 cells of BaSb₂O₆(11-20) on 6 of LiAlSi(100), with [0001] along [001], in 104.7 Å² and 270 atoms; the film is strained by +2.6% and −3.7% in the plane and +1.2% along its normal", "values": {"valence_offset_eV": -4.04, "conduction_offset_eV": 0.36, "work_of_separation_J_per_m2": 2.72, "shortest_distance_across_A": 1.61, "interface_dipole_eV": 0.48, "alignment": "straddling (type I), with the lower conduction edge in LiAlSi and the higher valence edge in LiAlSi"}, "standard_errors": {"work_of_separation_J_per_m2": 0.21, "valence_offset_eV": 0.36, "conduction_offset_eV": 0.36, "interface_dipole_eV": 0.41, "shortest_distance_across_A": 0.03}, "definitions": {"valence_offset_eV": "The film's valence edge less the substrate's.", "conduction_offset_eV": "The film's conduction edge less the substrate's.", "work_of_separation_J_per_m2": "The energy to part the interface into two relaxed slabs, with the film still strained.", "shortest_distance_across_A": "The shortest distance between an atom of the substrate and one of the film.", "interface_dipole_eV": "How far joining raises the film's levels against the substrate's, from where a common vacuum level puts them.", "standard_errors": "Rough allowances for tied endings, a field in a slab, charge in r²SCAN's bands or a semimetal's gap on the k-mesh. They aren't statistical, and leave out the method's own error."}, "search": ["the learned potential PET-MAD, with D3's dispersion, relaxed 32 placings of 2 pairs of endings, and has a work of separation of 2.49 J/m² for this one", "LiAlSi(100) is made neutral by a partly filled outer plane, and ends, before relaxing and in 2 cells of its face, in Si, Li₂Al₂ at 1.5 Å, Si₂ at 3.0 Å", "BaSb₂O₆ ends, before relaxing and in one cell of its face, in O₂, O at 0.4 Å, BaSb₂ at 1.0 Å, O at 1.6 Å"], "other_endings": ["in the same DFT with LiAlSi ending in LiAl, Si₂ at 1.5 Å, Li₂Al₂ at 3.0 Å, which ranks 0.36 J/m² behind: valence offset −3.32 eV, conduction offset +1.08 eV, dipole +1.29 eV and work of separation 2.31 J/m², with a bare ionisation energy of 3.97 eV for LiAlSi and O–Al nearest across (its joined cell's furthest atom, of O, moved 2.24 Å; less sure, for next to no gap in the joined cell, states deep in a bare slab's gap, a rearranged joined cell, a rearranged bare slab and the start of a reaction or of mixing)", "another pair of endings ties with the first, in this ranking or in the potential's alone, so its values could have come first"], "bonding": "shortest distance across 1.61 Å (O–Si, the film's atom first); contacts within 1.17 times their covalent radii and 0.7 Å of both atoms' shortest: O–Si 2.9 per nm² at 1.61–1.73 Å, O–Al 2.9 per nm² at 1.72–1.84 Å, O–Li 7.6 per nm² at 1.73–1.98 Å, Sb–Li 1.0 per nm² at 3.11 Å", "structure": {"cell_A": [[4.178, 4.178, 0.0], [-12.534, 12.534, 0.0], [0.0, 0.0, 57.6]], "symbols": "Si Li Al Li Al Si Si Li Al Li Al Si Si Li Al Li Al Si Si Li Al Li Al Si Si Li Al Li Al Si Si Li Al Li Al Si Si Li Al Li Al Si Si Li Al Li Al Si Si Li Al Li Al Si Si Li Al Li Al Si Si Li Al Li Al Si Si Li Al Li Al Si Si Li Al Li Al Si Si Li Al Li Al Si Si Li Al Li Al Si Si Li Al Li Al Si Si Li Al Li Al Si Si Li Al Li Al Si Si Li Al Li Al Si Si Li Al Li Al Si Si Li Al Li Al Si Si Li Al Li Al Si Si Li Al Li Al Si Si Li Al Li Al Si O O O Ba Sb Sb O O O O O O Ba Sb Sb O O O O O O Ba Sb Sb O O O O O O Ba Sb Sb O O O O O O Ba Sb Sb O O O O O O Ba Sb Sb O O O O O O Ba Sb Sb O O O O O O Ba Sb Sb O O O O O O Ba Sb Sb O O O O O O Ba Sb Sb O O O O O O Ba Sb Sb O O O O O O Ba Sb Sb O O O O O O Ba Sb Sb O O O O O O Ba Sb Sb O O O", "substrate_atoms": 144, "positions_from_the_learned_potential_A": [[-0.01, 6.27, 7.24], [1.83, 2.09, 8.53], [-0.0, 4.77, 9.08], [-1.83, 2.09, 8.52], [-0.0, 7.76, 9.07], [-2.09, 4.18, 10.36], [2.09, 4.18, 10.36], [-0.0, 0.03, 11.87], [2.09, 6.27, 11.8], [-0.0, 4.15, 11.87], [-10.44, 14.62, 11.8], [0.0, 6.27, 13.31], [0.0, 2.09, 13.31], [-2.09, 6.27, 14.79], [0.0, 4.18, 14.79], [-2.09, 2.09, 14.79], [-4.18, 4.18, 14.79], [-2.09, 4.18, 16.26], [2.09, 4.18, 16.26], [-4.18, 4.18, 17.74], [-2.09, 2.09, 17.74], [0.0, 4.18, 17.74], [2.09, 2.09, 17.74], [0.0, 6.27, 19.22], [0.0, 2.09, 19.22], [2.09, 2.09, 20.7], [-0.0, 4.18, 20.7], [-2.09, 2.09, 20.7], [-0.0, 0.0, 20.7], [-2.09, 4.18, 22.17], [2.09, 4.18, 22.17], [-4.18, 4.18, 23.65], [-2.09, 2.09, 23.65], [-0.0, 4.18, 23.65], [-2.09, 6.27, 23.65], [0.0, 6.27, 25.13], [-0.0, 2.09, 25.13], [-2.05, 6.25, 26.56], [0.04, 4.2, 26.62], [-2.09, 2.13, 26.58], [-12.44, 12.53, 26.63], [-2.04, 4.14, 28.14], [2.18, 4.22, 27.92], [3.18, 3.71, 31.29], [2.22, 6.09, 29.6], [-0.16, 4.63, 30.09], [1.65, 2.12, 28.93], [0.22, 2.17, 30.72], [-4.19, 10.45, 7.24], [-2.35, 6.26, 8.53], [-4.18, 8.95, 9.08], [-6.01, 6.26, 8.52], [-4.18, 11.94, 9.07], [-6.27, 8.36, 10.36], [-2.09, 8.36, 10.36], [-4.18, 4.21, 11.87], [-2.09, 10.45, 11.8], [-4.18, 8.33, 11.87], [-2.09, 6.26, 11.8], [-4.18, 10.45, 13.31], [-4.18, 6.27, 13.31], [-6.27, 10.45, 14.79], [-4.18, 8.36, 14.79], [-6.27, 6.27, 14.79], [-8.36, 8.36, 14.79], [-6.27, 8.36, 16.26], [-2.09, 8.36, 16.26], [-8.36, 8.36, 17.74], [-6.27, 6.27, 17.74], [-4.18, 8.36, 17.74], [-2.09, 6.27, 17.74], [-4.18, 10.45, 19.22], [-4.18, 6.27, 19.22], [-2.09, 6.27, 20.7], [-4.18, 8.36, 20.7], [-6.27, 6.27, 20.7], [-4.18, 4.18, 20.7], [-6.27, 8.36, 22.17], [-2.09, 8.36, 22.17], [-8.36, 8.36, 23.65], [-6.27, 6.27, 23.65], [-4.18, 8.36, 23.65], [-6.27, 10.45, 23.65], [-4.18, 10.45, 25.13], [-4.18, 6.27, 25.13], [-6.32, 10.49, 26.62], [-4.24, 8.33, 26.66], [-2.1, 10.43, 26.62], [0.0, 8.35, 26.68], [-6.38, 8.38, 28.08], [-2.17, 8.34, 28.18], [-0.19, 7.5, 30.1], [-3.05, 10.53, 29.31], [-4.49, 8.28, 29.89], [-3.04, 6.16, 29.09], [-5.17, 5.81, 30.56], [-8.37, 14.62, 7.24], [-6.53, 10.44, 8.53], [-8.36, 13.13, 9.08], [-10.19, 10.44, 8.52], [-8.36, 16.12, 9.07], [-10.45, 12.53, 10.36], [-6.27, 12.53, 10.36], [-8.36, 8.38, 11.87], [-6.27, 14.62, 11.8], [-8.36, 12.51, 11.87], [-6.27, 10.44, 11.8], [-8.36, 14.62, 13.31], [-8.36, 10.45, 13.31], [-10.45, 14.62, 14.79], [-8.36, 12.53, 14.79], [-10.45, 10.45, 14.79], [-8.36, 16.71, 14.79], [-10.45, 12.53, 16.26], [-6.27, 12.53, 16.26], [-8.36, 16.71, 17.74], [-10.45, 10.45, 17.74], [-8.36, 12.53, 17.74], [-6.27, 10.45, 17.74], [-8.36, 14.62, 19.22], [-8.36, 10.45, 19.22], [-6.27, 10.45, 20.7], [-8.36, 12.53, 20.7], [-10.45, 10.45, 20.7], [-8.36, 8.36, 20.7], [-10.45, 12.53, 22.17], [-6.27, 12.53, 22.17], [-0.0, 0.0, 23.65], [-10.45, 10.45, 23.65], [-8.36, 12.53, 23.65], [-10.45, 14.62, 23.65], [-8.36, 14.62, 25.13], [-8.36, 10.45, 25.13], [-10.38, 14.59, 26.46], [-8.36, 12.5, 26.63], [-6.26, 14.62, 26.61], [-4.27, 12.59, 26.65], [-10.36, 12.44, 28.14], [-6.34, 12.6, 28.08], [-4.24, 12.39, 31.0], [-6.6, 14.57, 29.79], [-9.07, 13.38, 30.56], [-6.02, 10.53, 29.41], [-8.04, 11.08, 30.91], [-1.25, 5.02, 50.36], [-9.79, 13.55, 50.36], [1.14, 3.41, 49.61], [-7.42, 13.65, 49.27], [1.33, 1.47, 49.27], [-0.81, 3.61, 49.27], [-0.66, 1.62, 49.29], [-11.48, 12.24, 48.27], [-2.57, 3.32, 48.27], [-10.48, 14.48, 47.5], [-0.33, 4.33, 47.5], [-8.64, 12.43, 47.25], [2.22, 4.49, 46.87], [-2.09, 4.31, 46.58], [-10.5, 12.72, 46.58], [-10.26, 10.81, 46.04], [-2.01, 2.63, 45.54], [-12.18, 12.8, 45.54], [-1.18, 5.0, 44.93], [-9.81, 13.64, 44.94], [0.78, 3.05, 44.53], [-7.33, 13.74, 43.89], [1.04, 1.19, 43.89], [-1.08, 3.31, 43.89], [-0.82, 1.45, 43.25], [-11.39, 12.03, 42.85], [-2.77, 3.4, 42.85], [-10.58, 14.4, 42.24], [-0.41, 4.24, 42.25], [-8.62, 12.45, 41.84], [2.07, 4.33, 41.2], [-2.09, 4.32, 41.2], [-10.48, 12.71, 41.2], [-10.22, 10.85, 40.56], [-1.99, 2.63, 40.16], [-12.17, 12.8, 40.16], [-1.18, 5.0, 39.56], [-9.81, 13.64, 39.56], [0.78, 3.05, 39.15], [-7.33, 13.74, 38.51], [1.04, 1.19, 38.52], [-1.08, 3.31, 38.52], [-0.82, 1.45, 37.88], [-11.27, 12.02, 37.46], [-2.8, 3.5, 37.51], [-10.59, 14.42, 36.86], [-0.43, 4.2, 36.83], [-8.49, 12.63, 36.38], [1.98, 4.19, 35.56], [-2.14, 4.32, 35.83], [-10.41, 12.75, 35.82], [-9.9, 10.99, 35.03], [-2.42, 2.57, 34.87], [-12.06, 12.41, 34.76], [-1.27, 4.79, 34.14], [-9.92, 13.8, 34.19], [0.29, 2.7, 33.9], [-0.97, 7.26, 33.62], [0.79, 1.0, 33.1], [-1.52, 2.95, 33.08], [2.95, 4.92, 32.93], [-7.98, 14.81, 30.84], [0.75, 6.07, 30.48], [-7.52, 11.29, 50.36], [-3.52, 7.28, 50.36], [-5.13, 9.68, 49.61], [-1.16, 7.38, 49.27], [-4.93, 7.73, 49.27], [-7.07, 9.87, 49.27], [-6.92, 7.88, 49.29], [-5.22, 5.97, 48.27], [-8.84, 9.59, 48.27], [-4.21, 8.21, 47.5], [-6.6, 10.6, 47.5], [-2.37, 6.17, 47.25], [-4.05, 10.75, 46.87], [-8.36, 10.58, 46.58], [-4.23, 6.45, 46.58], [-3.99, 4.55, 46.04], [-8.28, 8.9, 45.54], [-5.91, 6.53, 45.54], [-7.45, 11.27, 44.93], [-3.54, 7.37, 44.94], [-5.49, 9.32, 44.53], [-1.06, 7.47, 43.89], [-5.23, 7.45, 43.89], [-7.35, 9.58, 43.89], [-7.09, 7.71, 43.25], [-5.13, 5.76, 42.85], [-9.03, 9.66, 42.85], [-4.31, 8.13, 42.24], [-6.68, 10.5, 42.25], [-2.36, 6.18, 41.84], [-4.2, 10.6, 41.2], [-8.36, 10.59, 41.2], [-4.21, 6.44, 41.2], [-3.95, 4.58, 40.56], [-8.26, 8.9, 40.16], [-5.9, 6.53, 40.16], [-7.45, 11.27, 39.56], [-3.54, 7.37, 39.56], [-5.49, 9.32, 39.15], [-1.06, 7.47, 38.51], [-5.23, 7.45, 38.52], [-7.35, 9.58, 38.52], [-7.09, 7.71, 37.88], [-5.13, 5.83, 37.38], [-8.95, 9.75, 37.36], [-4.33, 8.22, 36.84], [-6.54, 10.59, 36.98], [-2.31, 6.26, 36.34], [-4.16, 10.75, 35.73], [-8.11, 10.75, 35.83], [-4.2, 6.58, 35.75], [-4.0, 4.7, 35.18], [-7.96, 9.14, 34.68], [-5.87, 6.67, 34.6], [-6.9, 11.5, 34.4], [-3.5, 7.48, 34.11], [-5.23, 9.44, 33.41], [-7.43, 13.93, 33.53], [-5.2, 7.5, 32.92], [-7.09, 9.92, 33.06], [-7.13, 8.02, 32.33], [-0.76, 8.65, 31.41], [-9.29, 9.93, 30.71]], "relaxed_positions_A": [[-0.01, 6.27, 7.24], [1.83, 2.09, 8.53], [-0.0, 4.77, 9.08], [-1.83, 2.09, 8.52], [-0.0, 7.76, 9.07], [-2.09, 4.18, 10.36], [2.09, 4.18, 10.36], [-0.0, 0.03, 11.87], [2.09, 6.27, 11.8], [-0.0, 4.15, 11.87], [-10.44, 14.62, 11.8], [0.0, 6.27, 13.31], [0.0, 2.09, 13.31], [-2.09, 6.27, 14.79], [0.0, 4.18, 14.79], [-2.09, 2.09, 14.79], [-4.18, 4.18, 14.79], [-2.09, 4.18, 16.26], [2.09, 4.18, 16.26], [-4.18, 4.18, 17.74], [-2.09, 2.09, 17.74], [0.0, 4.18, 17.74], [2.09, 2.09, 17.74], [0.0, 6.27, 19.22], [0.0, 2.09, 19.22], [2.09, 2.09, 20.7], [0.0, 4.18, 20.7], [-2.09, 2.09, 20.7], [0.0, 0.0, 20.7], [-2.09, 4.18, 22.17], [2.09, 4.18, 22.17], [-4.18, 4.18, 23.65], [-2.09, 2.09, 23.65], [0.0, 4.18, 23.65], [-2.09, 6.27, 23.65], [0.0, 6.27, 25.13], [0.0, 2.09, 25.13], [-2.04, 6.24, 26.52], [-0.01, 4.15, 26.63], [-2.1, 2.02, 26.61], [-12.52, 12.5, 26.7], [-2.14, 4.12, 28.09], [2.07, 4.13, 28.09], [3.89, 3.67, 30.67], [1.81, 6.18, 29.56], [-0.34, 4.58, 30.13], [1.47, 1.99, 29.1], [-0.23, 2.15, 30.72], [-4.19, 10.45, 7.24], [-2.35, 6.26, 8.53], [-4.18, 8.95, 9.08], [-6.01, 6.26, 8.52], [-4.18, 11.94, 9.07], [-6.27, 8.36, 10.36], [-2.09, 8.36, 10.36], [-4.18, 4.21, 11.87], [-2.09, 10.45, 11.8], [-4.18, 8.33, 11.87], [-2.09, 6.26, 11.8], [-4.18, 10.45, 13.31], [-4.18, 6.27, 13.31], [-6.27, 10.45, 14.79], [-4.18, 8.36, 14.79], [-6.27, 6.27, 14.79], [-8.36, 8.36, 14.79], [-6.27, 8.36, 16.26], [-2.09, 8.36, 16.26], [-8.36, 8.36, 17.74], [-6.27, 6.27, 17.74], [-4.18, 8.36, 17.74], [-2.09, 6.27, 17.74], [-4.18, 10.45, 19.22], [-4.18, 6.27, 19.22], [-2.09, 6.27, 20.7], [-4.18, 8.36, 20.7], [-6.27, 6.27, 20.7], [-4.18, 4.18, 20.7], [-6.27, 8.36, 22.17], [-2.09, 8.36, 22.17], [-8.36, 8.36, 23.65], [-6.27, 6.27, 23.65], [-4.18, 8.36, 23.65], [-6.27, 10.45, 23.65], [-4.18, 10.45, 25.13], [-4.18, 6.27, 25.13], [-6.32, 10.47, 26.58], [-4.29, 8.35, 26.63], [-2.1, 10.44, 26.56], [-0.04, 8.34, 26.62], [-6.41, 8.38, 28.04], [-2.18, 8.35, 28.2], [-0.64, 7.4, 30.2], [-3.3, 10.55, 29.1], [-4.68, 8.17, 29.95], [-3.18, 6.11, 28.99], [-5.43, 5.65, 30.19], [-8.37, 14.62, 7.24], [-6.53, 10.44, 8.53], [-8.36, 13.13, 9.08], [-10.19, 10.44, 8.52], [-8.36, 16.12, 9.07], [-10.45, 12.53, 10.36], [-6.27, 12.53, 10.36], [-8.36, 8.38, 11.87], [-6.27, 14.62, 11.8], [-8.36, 12.51, 11.87], [-6.27, 10.44, 11.8], [-8.36, 14.62, 13.31], [-8.36, 10.45, 13.31], [-10.45, 14.62, 14.79], [-8.36, 12.53, 14.79], [-10.45, 10.45, 14.79], [-8.36, 16.71, 14.79], [-10.45, 12.53, 16.26], [-6.27, 12.53, 16.26], [-8.36, 16.71, 17.74], [-10.45, 10.45, 17.74], [-8.36, 12.53, 17.74], [-6.27, 10.45, 17.74], [-8.36, 14.62, 19.22], [-8.36, 10.45, 19.22], [-6.27, 10.45, 20.7], [-8.36, 12.53, 20.7], [-10.45, 10.45, 20.7], [-8.36, 8.36, 20.7], [-10.45, 12.53, 22.17], [-6.27, 12.53, 22.17], [0.0, 0.0, 23.65], [-10.45, 10.45, 23.65], [-8.36, 12.53, 23.65], [-10.45, 14.62, 23.65], [-8.36, 14.62, 25.13], [-8.36, 10.45, 25.13], [-10.41, 14.55, 26.53], [-8.35, 12.51, 26.63], [-6.27, 14.61, 26.62], [-4.26, 12.58, 26.58], [-10.32, 12.39, 28.21], [-6.3, 12.54, 28.05], [-3.96, 12.23, 31.14], [-6.33, 14.42, 29.71], [-8.82, 13.32, 30.4], [-6.03, 10.5, 29.41], [-7.97, 10.99, 30.99], [-0.93, 5.17, 50.4], [-9.47, 13.69, 50.4], [1.46, 3.56, 49.65], [-7.1, 13.8, 49.31], [1.65, 1.61, 49.3], [-0.49, 3.75, 49.3], [-0.34, 1.76, 49.32], [-11.16, 12.38, 48.31], [-2.25, 3.47, 48.31], [-10.16, 14.62, 47.54], [-0.01, 4.47, 47.53], [-8.32, 12.58, 47.28], [2.54, 4.63, 46.9], [-1.77, 4.45, 46.62], [-10.18, 12.86, 46.62], [-9.94, 10.96, 46.08], [-1.69, 2.77, 45.57], [-11.86, 12.94, 45.58], [-0.86, 5.14, 44.97], [-9.49, 13.78, 44.97], [1.1, 3.2, 44.57], [-7.01, 13.88, 43.93], [1.36, 1.33, 43.93], [-0.76, 3.45, 43.93], [-0.5, 1.59, 43.29], [-11.07, 12.18, 42.89], [-2.45, 3.54, 42.88], [-10.26, 14.54, 42.28], [-0.09, 4.38, 42.29], [-8.3, 12.6, 41.88], [2.39, 4.48, 41.24], [-1.77, 4.47, 41.24], [-10.16, 12.85, 41.24], [-9.9, 10.99, 40.6], [-1.67, 2.77, 40.2], [-11.85, 12.94, 40.2], [-0.86, 5.14, 39.59], [-9.49, 13.78, 39.6], [1.1, 3.2, 39.19], [-7.01, 13.88, 38.55], [1.36, 1.33, 38.55], [-0.76, 3.45, 38.55], [-0.5, 1.59, 37.91], [-11.06, 12.22, 37.41], [-2.45, 3.66, 37.55], [-10.28, 14.6, 36.94], [-0.05, 4.37, 36.91], [-8.26, 12.73, 36.54], [2.45, 4.37, 35.71], [-1.73, 4.48, 35.89], [-10.1, 12.98, 35.82], [-9.66, 11.19, 35.07], [-1.76, 2.73, 34.98], [-11.67, 12.83, 34.56], [-0.81, 5.05, 34.2], [-9.4, 14.15, 34.38], [0.81, 2.97, 33.67], [-0.65, 7.53, 33.55], [1.59, 1.32, 32.95], [-1.06, 3.37, 33.09], [3.86, 5.14, 31.98], [-7.66, 14.66, 30.82], [0.44, 6.1, 30.6], [-7.2, 11.43, 50.4], [-3.2, 7.43, 50.4], [-4.81, 9.82, 49.65], [-0.83, 7.53, 49.31], [-4.61, 7.88, 49.3], [-6.75, 10.02, 49.3], [-6.6, 8.03, 49.32], [-4.9, 6.12, 48.31], [-8.52, 9.73, 48.31], [-3.89, 8.36, 47.54], [-6.28, 10.74, 47.53], [-2.05, 6.31, 47.28], [-3.73, 10.9, 46.9], [-8.04, 10.72, 46.62], [-3.91, 6.59, 46.62], [-3.67, 4.69, 46.08], [-7.96, 9.04, 45.57], [-5.59, 6.67, 45.58], [-7.13, 11.41, 44.97], [-3.22, 7.52, 44.97], [-5.17, 9.46, 44.57], [-0.74, 7.61, 43.93], [-4.91, 7.6, 43.93], [-7.03, 9.72, 43.93], [-6.77, 7.86, 43.29], [-4.81, 5.91, 42.89], [-8.71, 9.81, 42.88], [-3.99, 8.28, 42.28], [-6.36, 10.65, 42.29], [-2.04, 6.33, 41.88], [-3.88, 10.75, 41.24], [-8.04, 10.73, 41.24], [-3.89, 6.59, 41.24], [-3.63, 4.72, 40.6], [-7.94, 9.04, 40.2], [-5.58, 6.67, 40.2], [-7.13, 11.41, 39.59], [-3.22, 7.52, 39.6], [-5.17, 9.46, 39.19], [-0.74, 7.61, 38.55], [-4.91, 7.6, 38.55], [-7.03, 9.72, 38.55], [-6.77, 7.86, 37.91], [-4.77, 5.96, 37.44], [-8.67, 9.91, 37.45], [-3.98, 8.34, 36.92], [-6.26, 10.72, 37.0], [-1.95, 6.39, 36.43], [-3.85, 10.83, 35.72], [-7.88, 10.9, 35.9], [-3.84, 6.7, 35.82], [-3.56, 4.84, 35.2], [-7.81, 9.25, 34.8], [-5.5, 6.73, 34.69], [-6.73, 11.6, 34.41], [-3.16, 7.68, 34.25], [-5.04, 9.54, 33.57], [-6.98, 14.07, 33.37], [-4.87, 7.62, 33.0], [-6.92, 9.93, 33.16], [-6.91, 8.01, 32.55], [-1.02, 8.76, 31.37], [-9.11, 9.74, 30.79]], "largest_force_eV_per_A": 0.07}, "notes_on_the_results": {"warnings": ["Alone, the slab of LiAlSi has states deep in its gap, as a face that isn't fully reconstructed does. Its bare levels, the dipole and the work may therefore be far from a real surface's, and so may the line-up where the crystals hardly bond.", "In the slab of BaSb₂O₆, the elements' potentials have shifted from the bulk's by amounts that differ by 0.26 eV, and their mean places its edges.", "The joined cell has rearranged, moving an atom of Si in LiAlSi by 1.6 Å and an atom of O in BaSb₂O₆ by 2.6 Å, and another search could end elsewhere.", "The crystals have begun to react or mix, and the values include that. These atoms have lost at least half of their shortest bonds to their own crystal, and are bonded to the other: 1 Li of LiAlSi (from Si to O), 3 O of BaSb₂O₆ (from Sb to Si) and 2 O of BaSb₂O₆ (from Sb to Al).", "Alone, the slab of LiAlSi has rearranged, moving an atom of Li by 2.5 Å. Its bare levels are that slab's, and the work is measured against it."]}, "run_times": ["structure search with the learned potential PET-MAD and D3 (270 atoms): 975 s on 16 vCPUs (Intel Xeon).", "r²SCAN+rVV10 potentials and edges of a bulk crystal in our DFT code, 2 runs (3 to 9 atoms): 5 to 9 s each on 16 vCPUs (AMD EPYC, Intel Xeon).", "HSE06 band edges of a bulk crystal in our DFT code, 2 runs (3 to 9 atoms): 5 to 8 s each on 16 vCPUs (AMD EPYC).", "r²SCAN+rVV10 relaxation of a slab in our DFT code, 5 runs (126 to 270 atoms): 245 to 3,341 s each on 16 vCPUs (Intel Xeon).", "r²SCAN+rVV10 single point of a slab in our DFT code, 5 runs (126 to 270 atoms): 73 to 667 s each on 16 vCPUs (AMD EPYC, Intel Xeon)."]}